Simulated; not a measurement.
{"material": "F-43m CdTe(111)B on C2/c Lu₂SiO₅(11-1)", "family": "junctions of semiconductors and insulators", "design": {"substrate": "Lu2SiO5", "film": "CdTe", "fit": 1}, "method": "One abrupt interface between two stoichiometric slabs in vacuum, at 0 K, with the film strained to the substrate. Indices are on the axes of each space group's standard setting. Each crystal was relaxed beforehand in r²SCAN+rVV10 in VASP. The learned potential PET-MAD ranked its faces and endings, and with D3 chose the arrangement, and but for magnetic metals and some other magnets set the film's thinning and inner displacements and each slab's far face, which DFT holds as they are. r²SCAN+rVV10 in our DFT code (PAW, 480 eV, dipole correction) relaxed up to 6 Å on each side of the interface, and the same atoms of each slab alone, for up to three pairs of endings. The values are those of the pair with the highest work of separation less the cost of its two cuts, which is the potential's less what the bare slabs gain in DFT. Band edges are those of the unstrained bulk crystals in HSE06, plus any spin–orbit shift from r²SCAN in VASP, lined up by the atoms' potentials in each slab's middle, and followed to the interface along any field there.", "check_against_measurements": {"summary": "The valence offsets were compared with published measurements on 103 pairs, whatever face was measured, and the conduction offsets on 40, many of them derived from measured gaps. They were 0.91 and 0.93 eV off (root mean square). Half of the valence offsets were within 0.38 eV, but 19 missed by over 1 eV, and the worst by 3.9 eV. Sorted afterwards, those with a face that is said to be made neutral by a partly filled plane, or with a warning of a field, did no better than predicting no change, and those with a gap of over 6 eV were about 1.2 eV off. The work and the dipole are unchecked. About a fifth of the library was added after this comparison: most of its magnets, ordered alloys and semimetals, every crystal of over 24 atoms, and those with Pr, Nd or a noble gas.", "properties": {"valence offset": {"bar": "missed, with a mean error in a change of 0.92 eV, against a bar of 0.35 and 1.76 for predicting no change", "least_change_taken_as_resolved": "0.95 eV"}, "conduction offset": {"bar": "missed, with a mean error in a change of 0.70 eV, against a bar of 0.35 and 1.42 for predicting no change", "least_change_taken_as_resolved": "0.95 eV"}}}, "known_limit": "Where our DFT code holds a lanthanide's 4f shell in the core, it uses pslibrary's PAW files with an added f projector. That projector was set by agreement with VASP, so a repeat in VASP isn't wholly independent. Our DFT code often warns that a k-mesh, which is shifted off Γ, lacks the crystal's symmetry. For 107 bulk crystals with that warning, the HSE06 gaps were within 0.1 eV of VASP's. Its effect on the slabs is untested.", "warnings": ["The 4f electrons of Lu are held in the core, as for a trivalent atom, by pslibrary's PAW files with an added f projector that was set by agreement with VASP.", "Only those faces of Lu₂SiO₅ that have small cells were tried, so it may have one of lower energy.", "Nothing tests how far the two crystals would react in time, or whether this interface could be grown. Other faces, endings or oxygen contents can give very different values."], "caution": "Some of these results are doubtful; see the notes after them.", "substrate": {"formula": "Lu2SiO5", "space_group": "C2/c", "lattice_lengths_A": [14.141, 6.564, 10.09], "face": "(11-1)", "cells_in_the_ending": 1, "outer_planes_before_relaxing": "LuO₂, LuSiO₃ at 0.9 Å, Lu₂O at 1.6 Å, O₂ at 2.0 Å (the cut goes through a plane of LuO₃, and leaves it partly filled, with LuO₂)", "on_the_relaxed_bare_face": "each element's outermost atom lies at a depth of 0.0 Å for O, 0.3 Å for Lu and 1.0 Å for Si", "hse06_gap_eV": 6.52, "r2scan_rvv10_gap_without_spin_orbit_coupling_eV": 5.37, "spin_orbit_coupling_included": true, "bare_ionisation_energy_eV": 7.15, "bare_electron_affinity_eV": 0.63}, "film": {"formula": "CdTe", "space_group": "F-43m", "lattice_lengths_A": [6.527, 6.527, 6.527], "face": "(111)B", "cells_in_the_ending": 4, "outer_planes_before_relaxing": "Cd, Te₄ at 2.8 Å", "on_the_relaxed_bare_face": "each element's outermost atom lies at a depth of 0.0 Å for Cd and 0.6 Å for Te", "note": "The lattice lengths are the unstrained crystal's, and the bare levels the strained film's.", "hse06_gap_eV": 1.29, "r2scan_rvv10_gap_without_spin_orbit_coupling_eV": 1.17, "spin_orbit_coupling_included": true, "bare_ionisation_energy_eV": 5.35, "bare_electron_affinity_eV": 4.06}, "fit": "8 cells of CdTe(111)B on 2 of Lu₂SiO₅(11-1), with [10-1] along [112], in 145.2 Å² and 352 atoms; the film is strained by +1.1% and −2.7% in the plane and +0.7% along its normal", "values": {"valence_offset_eV": 2.98, "conduction_offset_eV": -2.25, "work_of_separation_J_per_m2": 0.85, "shortest_distance_across_A": 2.21, "interface_dipole_eV": 1.18, "alignment": "straddling (type I), with the lower conduction edge in CdTe and the higher valence edge in CdTe"}, "standard_errors": {}, "definitions": {"valence_offset_eV": "The film's valence edge less the substrate's.", "conduction_offset_eV": "The film's conduction edge less the substrate's.", "work_of_separation_J_per_m2": "The energy to part the interface into two relaxed slabs, with the film still strained.", "shortest_distance_across_A": "The shortest distance between an atom of the substrate and one of the film.", "interface_dipole_eV": "How far joining raises the film's levels against the substrate's, from where a common vacuum level puts them."}, "search": ["the learned potential PET-MAD, with D3's dispersion, relaxed 32 placings of 2 pairs of endings, and has a work of separation of 0.89 J/m² for this one", "Lu₂SiO₅ ends, before relaxing and in one cell of its face, in LuO₂, LuSiO₃ at 0.9 Å, Lu₂O at 1.6 Å, O₂ at 2.0 Å (the cut goes through a plane of LuO₃, and leaves it partly filled, with LuO₂)", "CdTe(111)B is made neutral by a partly filled outer plane, and ends, before relaxing and in 4 cells of its face, in Cd, Te₄ at 2.8 Å"], "other_endings": ["in the same DFT with CdTe ending in Te₃, Cd₄ at 0.9 Å, which ranks 0.39 J/m² behind: valence offset +2.76 eV, conduction offset −2.46 eV, dipole +1.57 eV and work of separation 0.61 J/m², with a bare ionisation energy of 5.95 eV for CdTe and Cd–O nearest across (its joined cell's furthest atom, of Cd, moved 2.18 Å; less sure, for a rearranged joined cell)"], "bonding": "shortest distance across 2.21 Å (Cd–O, the film's atom first); contacts within 1.17 times their covalent radii and 0.7 Å of both atoms' shortest: Cd–O 2.8 per nm² at 2.21–2.27 Å, Te–Lu 2.8 per nm² at 3.04–3.20 Å", "structure": {"cell_A": [[-0.168, 9.313, 0.0], [-15.59, 0.0, 0.0], [0.0, 0.0, 57.6]], "symbols": "O O Lu O O Lu O Si O Lu Lu O O O Si O O Si O O O Lu Lu O Si O Lu O O Lu O O O O Lu O O Lu O Si O Lu Lu O O O Si O O Si O O O Lu Lu O Si O Lu O O Lu O O O O Lu O O Lu O Si O Lu Lu O O O Si O O Si O O O Lu Lu O Si O Lu O O Lu O O O O Lu O O Lu O Si O Lu Lu O O O Si O O Si O O O Lu Lu O Si O Lu O O Lu O O O O Lu O O Lu O Si O Lu Lu O O O Si O O Si O O O Lu Lu O Si O Lu O O Lu O O O O Lu O O Lu O Si O Lu Lu O O O Si O O Si O O O Lu Lu O Si O Lu O O Lu O O O O Lu O O Lu O Si O Lu Lu O O O Si O O Si O O O Lu Lu O Si O Lu O O Lu O O O O Lu O O Lu O Si O Lu Lu O O O Si O O Si O O O Lu Lu O Si O Lu O O Lu O O Cd Cd Cd Te Te Te Te Cd Cd Cd Cd Te Te Te Te Cd Cd Cd Cd Te Te Te Te Cd Cd Cd Cd Te Te Te Te Cd Cd Cd Cd Te Te Te Te Cd Cd Cd Cd Te Te Te Te Cd Cd Cd Cd Te Te Te Te Cd Cd Cd Cd Te Te Te Te Cd Cd Cd Cd Te Te Te Te Cd Cd Cd Cd Te Te Te Te Cd Cd Cd Cd Te Te Te Te Cd Cd Cd Cd Te Te Te Te Cd", "substrate_atoms": 256, "positions_from_the_learned_potential_A": [[-4.44, 8.35, 7.23], [-6.86, 3.57, 7.39], [-3.84, 6.33, 7.6], [-7.31, 0.86, 7.94], [-4.88, 1.81, 8.09], [-6.47, 8.33, 8.08], [-2.56, 4.66, 8.01], [-6.43, 2.22, 8.15], [-5.64, 6.2, 8.53], [-3.5, 0.45, 8.77], [-7.36, 4.94, 8.9], [-0.44, 7.1, 8.83], [-3.09, 7.14, 9.38], [-2.47, 2.29, 9.42], [-2.64, 3.9, 9.42], [-6.75, 2.71, 9.75], [-5.39, 8.71, 9.85], [-1.59, 7.62, 9.86], [-1.78, 9.22, 9.95], [-1.25, 4.28, 10.27], [-3.93, 4.37, 10.32], [-4.72, 6.43, 10.77], [-0.75, 1.83, 10.72], [-6.49, 5.29, 10.96], [-5.74, 9.25, 11.36], [-1.42, 7.04, 11.37], [-5.51, 3.3, 11.46], [-7.14, 0.2, 11.58], [-4.67, 1.27, 11.56], [-0.5, 5.18, 12.11], [-5.12, 8.06, 12.26], [-7.44, 3.14, 12.41], [-1.66, 1.33, 12.65], [-4.17, 5.74, 12.83], [-1.02, 8.57, 12.92], [-4.4, 3.17, 13.44], [-1.97, 4.28, 13.48], [-3.6, 1.12, 13.51], [-7.72, 6.77, 13.57], [-3.54, 4.53, 13.72], [-2.81, 8.49, 14.07], [-0.62, 2.66, 14.25], [-4.57, 7.34, 14.31], [-5.23, 0.09, 14.58], [-0.13, 0.18, 14.79], [-7.52, 4.58, 15.03], [-7.67, 6.19, 15.09], [-3.88, 5.03, 15.25], [-2.48, 1.78, 15.28], [-6.49, 0.62, 15.44], [-6.63, 2.23, 15.5], [-6.23, 6.63, 15.74], [-1.13, 6.72, 15.95], [-1.96, 8.78, 16.21], [-5.74, 4.15, 16.28], [-3.72, 7.63, 16.45], [-2.82, 2.28, 16.81], [-6.43, 0.04, 16.96], [-2.76, 5.69, 17.02], [-4.39, 2.53, 17.04], [-1.96, 3.64, 17.08], [-5.51, 7.55, 17.6], [-2.19, 1.07, 17.7], [-4.7, 5.48, 17.88], [-6.69, 3.69, 18.11], [-1.4, 8.1, 18.29], [-5.88, 1.62, 18.39], [-1.63, 5.54, 18.91], [-7.0, 6.64, 18.95], [-0.83, 3.49, 18.97], [-4.96, 9.14, 19.03], [-0.78, 6.89, 19.19], [-7.67, 1.54, 19.54], [-5.65, 5.02, 19.71], [-1.64, 0.39, 19.78], [-2.46, 2.46, 20.04], [-5.17, 2.54, 20.25], [-4.76, 6.94, 20.49], [-4.9, 8.56, 20.55], [-1.12, 7.4, 20.71], [-7.51, 4.14, 20.74], [-3.72, 2.98, 20.91], [-3.87, 4.6, 20.96], [-3.46, 9.0, 21.2], [-6.16, 9.08, 21.41], [-6.82, 1.83, 21.68], [-2.97, 6.52, 21.75], [-0.79, 0.68, 21.92], [-7.85, 4.64, 22.27], [-3.67, 2.4, 22.42], [-7.79, 8.05, 22.48], [-1.63, 4.9, 22.51], [-6.99, 6.0, 22.55], [-2.58, 0.6, 23.07], [-7.22, 3.44, 23.16], [-1.93, 7.83, 23.38], [-3.96, 6.01, 23.58], [-6.3, 1.08, 23.73], [-3.09, 3.99, 23.86], [-6.69, 7.88, 24.46], [-4.24, 9.0, 24.44], [-5.89, 5.8, 24.47], [-2.11, 2.15, 24.58], [-5.81, 9.23, 24.64], [-4.91, 3.8, 25.04], [-2.85, 7.44, 25.34], [-6.72, 2.68, 25.24], [-7.43, 4.77, 25.75], [-2.33, 4.82, 25.77], [-1.57, 0.01, 25.91], [-1.95, 1.58, 26.09], [-6.01, 0.52, 26.13], [-4.71, 6.33, 26.17], [-0.95, 5.23, 26.6], [-1.09, 6.84, 26.67], [-0.55, 2.21, 26.66], [-3.19, 2.0, 27.06], [-4.08, 4.12, 27.03], [-15.6, 8.67, 27.21], [-5.71, 2.93, 27.67], [-4.7, 7.05, 27.65], [-1.04, 4.58, 28.1], [-4.89, 0.76, 28.01], [-6.13, 7.63, 28.04], [-3.74, 8.34, 27.45], [-7.56, 2.75, 28.57], [-4.04, 5.8, 28.47], [-7.03, 0.74, 28.68], [-12.24, 8.35, 7.23], [-14.66, 3.57, 7.39], [-11.63, 6.33, 7.6], [-15.1, 0.86, 7.94], [-12.67, 1.81, 8.09], [-14.27, 8.33, 8.08], [-10.35, 4.66, 8.01], [-14.22, 2.22, 8.15], [-13.43, 6.2, 8.53], [-11.3, 0.45, 8.77], [-15.16, 4.94, 8.9], [-8.23, 7.1, 8.83], [-10.88, 7.14, 9.38], [-10.27, 2.29, 9.42], [-10.43, 3.9, 9.42], [-14.54, 2.71, 9.75], [-13.18, 8.71, 9.85], [-9.39, 7.62, 9.86], [-9.58, 9.22, 9.95], [-9.05, 4.28, 10.27], [-11.72, 4.37, 10.32], [-12.51, 6.43, 10.77], [-8.54, 1.83, 10.72], [-14.29, 5.29, 10.96], [-13.54, 9.25, 11.36], [-9.22, 7.04, 11.37], [-13.31, 3.3, 11.46], [-14.93, 0.2, 11.58], [-12.47, 1.27, 11.56], [-8.29, 5.18, 12.11], [-12.91, 8.06, 12.26], [-15.23, 3.14, 12.41], [-9.46, 1.33, 12.65], [-11.96, 5.74, 12.83], [-8.81, 8.57, 12.92], [-12.19, 3.17, 13.44], [-9.76, 4.28, 13.48], [-11.39, 1.12, 13.51], [-15.52, 6.77, 13.57], [-11.34, 4.53, 13.72], [-10.6, 8.49, 14.07], [-8.42, 2.66, 14.25], [-12.37, 7.34, 14.31], [-13.02, 0.09, 14.58], [-7.93, 0.18, 14.79], [-15.32, 4.58, 15.03], [-15.46, 6.19, 15.09], [-11.68, 5.03, 15.25], [-10.27, 1.78, 15.28], [-14.28, 0.62, 15.44], [-14.43, 2.23, 15.5], [-14.02, 6.63, 15.74], [-8.93, 6.72, 15.95], [-9.75, 8.78, 16.21], [-13.53, 4.15, 16.28], [-11.51, 7.63, 16.45], [-10.61, 2.28, 16.81], [-14.23, 0.04, 16.96], [-10.56, 5.69, 17.02], [-12.19, 2.53, 17.04], [-9.76, 3.64, 17.08], [-13.3, 7.55, 17.6], [-9.99, 1.07, 17.7], [-12.49, 5.48, 17.88], [-14.49, 3.69, 18.11], [-9.2, 8.1, 18.29], [-13.68, 1.62, 18.39], [-9.43, 5.54, 18.91], [-14.79, 6.64, 18.95], [-8.63, 3.49, 18.97], [-12.75, 9.14, 19.03], [-8.58, 6.89, 19.19], [-15.47, 1.54, 19.54], [-13.45, 5.02, 19.71], [-9.43, 0.39, 19.78], [-10.26, 2.46, 20.04], [-12.96, 2.54, 20.25], [-12.55, 6.94, 20.49], [-12.7, 8.56, 20.55], [-8.91, 7.4, 20.71], [-15.3, 4.14, 20.74], [-11.52, 2.98, 20.91], [-11.66, 4.6, 20.96], [-11.26, 9.0, 21.2], [-13.96, 9.08, 21.41], [-14.62, 1.83, 21.68], [-10.77, 6.52, 21.75], [-8.58, 0.68, 21.92], [-15.64, 4.64, 22.27], [-11.46, 2.4, 22.42], [-15.59, 8.05, 22.48], [-9.42, 4.9, 22.51], [-14.79, 6.0, 22.55], [-10.37, 0.6, 23.07], [-15.02, 3.44, 23.16], [-9.73, 7.83, 23.38], [-11.75, 6.01, 23.58], [-14.1, 1.09, 23.73], [-10.88, 3.99, 23.86], [-14.48, 7.88, 24.46], [-12.03, 9.0, 24.44], [-13.68, 5.8, 24.47], [-9.9, 2.16, 24.58], [-13.61, 9.23, 24.64], [-12.7, 3.8, 25.04], [-10.64, 7.43, 25.34], [-14.52, 2.68, 25.24], [-15.23, 4.78, 25.75], [-10.12, 4.82, 25.77], [-9.37, 0.01, 25.91], [-9.74, 1.58, 26.09], [-13.8, 0.51, 26.13], [-12.5, 6.33, 26.17], [-8.75, 5.23, 26.6], [-8.89, 6.84, 26.67], [-8.35, 2.21, 26.66], [-10.98, 2.0, 27.06], [-11.87, 4.12, 27.03], [-7.8, 8.67, 27.21], [-13.51, 2.93, 27.67], [-12.5, 7.05, 27.65], [-8.84, 4.58, 28.1], [-12.68, 0.76, 28.0], [-13.93, 7.63, 28.04], [-11.53, 8.33, 27.46], [-15.36, 2.75, 28.56], [-11.84, 5.8, 28.47], [-14.83, 0.74, 28.68], [-4.06, 4.74, 50.36], [-15.47, 7.26, 50.37], [-3.97, 0.46, 50.36], [-2.74, 7.28, 50.32], [-14.46, 0.54, 50.36], [-2.31, 2.63, 50.33], [-14.55, 4.69, 50.35], [-2.79, 7.29, 47.48], [-14.37, 0.32, 47.53], [-2.7, 2.64, 47.52], [-14.45, 4.95, 47.52], [-1.41, 0.33, 46.52], [-13.14, 2.66, 46.52], [-1.49, 4.98, 46.52], [-13.23, 7.31, 46.52], [-1.37, 0.31, 43.7], [-13.11, 2.64, 43.7], [-1.46, 4.96, 43.7], [-13.19, 7.29, 43.7], [-0.15, 2.66, 42.73], [-11.89, 4.98, 42.73], [-0.24, 7.31, 42.73], [-4.09, 4.98, 42.73], [-0.12, 2.64, 39.91], [-11.85, 4.96, 39.91], [-0.2, 7.29, 39.91], [-4.06, 4.96, 39.91], [-14.49, 4.98, 38.93], [-2.75, 2.66, 38.93], [-14.4, 0.33, 38.93], [-2.84, 7.31, 38.93], [-14.45, 4.96, 36.11], [-2.71, 2.64, 36.11], [-14.36, 0.31, 36.11], [-2.8, 7.29, 36.11], [-13.25, 7.32, 35.05], [-1.49, 5.0, 35.34], [-13.15, 2.65, 35.17], [-1.43, 0.33, 35.09], [-13.22, 7.25, 32.15], [-1.37, 5.19, 32.62], [-13.18, 2.47, 32.35], [-1.55, 0.36, 32.23], [-11.93, 0.32, 31.07], [-0.38, 7.41, 31.12], [-11.82, 4.87, 31.65], [-0.26, 2.81, 31.53], [-2.17, 5.8, 29.63], [-11.77, 0.08, 50.36], [-7.59, 2.6, 50.37], [-11.85, 5.12, 50.36], [-10.45, 2.62, 50.32], [-6.75, 5.2, 50.36], [-10.19, 7.29, 50.33], [-6.68, 0.03, 50.35], [-10.5, 2.63, 47.48], [-6.66, 4.98, 47.53], [-10.58, 7.29, 47.52], [-6.57, 0.29, 47.52], [-9.29, 4.98, 46.52], [-5.43, 7.31, 46.52], [-9.21, 0.33, 46.52], [-5.35, 2.66, 46.52], [-9.25, 4.96, 43.7], [-5.4, 7.29, 43.7], [-9.17, 0.31, 43.7], [-5.31, 2.64, 43.7], [-8.03, 7.31, 42.73], [-4.01, 0.33, 42.73], [-7.95, 2.66, 42.73], [-11.8, 0.33, 42.73], [-8.0, 7.29, 39.91], [-3.97, 0.31, 39.91], [-7.91, 2.64, 39.91], [-11.77, 0.31, 39.91], [-6.61, 0.33, 38.93], [-10.63, 7.31, 38.93], [-6.69, 4.98, 38.93], [-10.55, 2.66, 38.93], [-6.57, 0.31, 36.11], [-10.59, 7.29, 36.11], [-6.65, 4.96, 36.11], [-10.51, 2.64, 36.11], [-5.35, 2.65, 35.17], [-9.23, 0.33, 35.09], [-5.46, 7.32, 35.05], [-9.28, 5.0, 35.34], [-5.38, 2.47, 32.35], [-9.34, 0.37, 32.23], [-5.43, 7.25, 32.15], [-9.16, 5.2, 32.62], [-4.03, 4.87, 31.64], [-8.06, 2.81, 31.53], [-4.13, 0.31, 31.07], [-8.17, 7.41, 31.11], [-9.96, 5.79, 29.64]], "relaxed_positions_A": [[-4.44, 8.35, 7.23], [-6.86, 3.57, 7.39], [-3.84, 6.33, 7.6], [-7.31, 0.86, 7.94], [-4.88, 1.81, 8.09], [-6.47, 8.33, 8.08], [-2.56, 4.66, 8.01], [-6.43, 2.22, 8.15], [-5.64, 6.2, 8.53], [-3.5, 0.45, 8.77], [-7.36, 4.94, 8.9], [-0.44, 7.1, 8.83], [-3.09, 7.14, 9.38], [-2.47, 2.29, 9.42], [-2.64, 3.9, 9.42], [-6.75, 2.71, 9.75], [-5.39, 8.71, 9.85], [-1.59, 7.62, 9.86], [-1.78, 9.22, 9.95], [-1.25, 4.28, 10.27], [-3.93, 4.37, 10.32], [-4.72, 6.43, 10.77], [-0.75, 1.83, 10.72], [-6.49, 5.29, 10.96], [-5.74, 9.25, 11.36], [-1.42, 7.04, 11.37], [-5.51, 3.3, 11.46], [-7.14, 0.2, 11.58], [-4.67, 1.27, 11.56], [-0.5, 5.18, 12.11], [-5.12, 8.06, 12.26], [-7.44, 3.14, 12.41], [-1.66, 1.33, 12.65], [-4.17, 5.74, 12.83], [-1.02, 8.57, 12.92], [-4.4, 3.17, 13.44], [-1.97, 4.28, 13.48], [-3.6, 1.12, 13.51], [-7.72, 6.77, 13.57], [-3.54, 4.53, 13.72], [-2.81, 8.49, 14.07], [-0.62, 2.66, 14.25], [-4.57, 7.34, 14.31], [-5.23, 0.09, 14.58], [-0.13, 0.18, 14.79], [-7.52, 4.58, 15.03], [-7.67, 6.19, 15.09], [-3.88, 5.03, 15.25], [-2.48, 1.78, 15.28], [-6.49, 0.62, 15.44], [-6.63, 2.23, 15.5], [-6.23, 6.63, 15.74], [-1.13, 6.72, 15.95], [-1.96, 8.78, 16.21], [-5.74, 4.15, 16.28], [-3.72, 7.63, 16.45], [-2.82, 2.28, 16.81], [-6.43, 0.04, 16.96], [-2.76, 5.69, 17.02], [-4.39, 2.53, 17.04], [-1.96, 3.64, 17.08], [-5.51, 7.55, 17.6], [-2.19, 1.07, 17.7], [-4.7, 5.48, 17.88], [-6.69, 3.69, 18.11], [-1.4, 8.1, 18.29], [-5.88, 1.62, 18.39], [-1.63, 5.54, 18.91], [-7.0, 6.64, 18.95], [-0.83, 3.49, 18.97], [-4.96, 9.14, 19.03], [-0.78, 6.89, 19.19], [-7.67, 1.54, 19.54], [-5.65, 5.02, 19.71], [-1.64, 0.39, 19.78], [-2.46, 2.46, 20.04], [-5.17, 2.54, 20.25], [-4.76, 6.94, 20.49], [-4.9, 8.56, 20.55], [-1.12, 7.4, 20.71], [-7.51, 4.14, 20.74], [-3.72, 2.98, 20.91], [-3.87, 4.6, 20.96], [-3.46, 9.0, 21.2], [-6.16, 9.08, 21.41], [-6.82, 1.83, 21.68], [-2.97, 6.52, 21.75], [-0.79, 0.68, 21.92], [-7.85, 4.64, 22.27], [-3.67, 2.4, 22.42], [-7.79, 8.05, 22.48], [-1.63, 4.9, 22.51], [-6.99, 6.0, 22.55], [-2.58, 0.6, 23.07], [-7.22, 3.44, 23.16], [-1.93, 7.84, 23.36], [-3.94, 6.01, 23.56], [-6.27, 1.12, 23.7], [-3.09, 3.99, 23.83], [-6.67, 7.89, 24.42], [-4.22, 8.99, 24.4], [-5.86, 5.81, 24.43], [-2.15, 2.16, 24.55], [-5.8, 9.25, 24.6], [-4.9, 3.83, 25.01], [-2.85, 7.44, 25.29], [-6.69, 2.71, 25.22], [-7.42, 4.79, 25.69], [-2.32, 4.82, 25.72], [-1.59, 0.01, 25.9], [-1.94, 1.59, 26.06], [-5.99, 0.53, 26.09], [-4.68, 6.35, 26.11], [-0.94, 5.24, 26.53], [-1.1, 6.86, 26.61], [-0.53, 2.22, 26.6], [-3.18, 2.04, 27.04], [-4.07, 4.15, 26.97], [-15.58, 8.69, 27.13], [-5.7, 2.95, 27.57], [-4.73, 7.06, 27.6], [-1.01, 4.58, 28.03], [-4.88, 0.8, 27.93], [-6.2, 7.57, 27.95], [-3.8, 8.37, 27.42], [-7.54, 2.76, 28.49], [-4.04, 5.81, 28.4], [-7.0, 0.77, 28.58], [-12.24, 8.35, 7.23], [-14.66, 3.57, 7.39], [-11.63, 6.33, 7.6], [-15.1, 0.86, 7.94], [-12.67, 1.81, 8.09], [-14.27, 8.33, 8.08], [-10.35, 4.66, 8.01], [-14.22, 2.22, 8.15], [-13.43, 6.2, 8.53], [-11.3, 0.45, 8.77], [-15.16, 4.94, 8.9], [-8.23, 7.1, 8.83], [-10.88, 7.14, 9.38], [-10.27, 2.29, 9.42], [-10.43, 3.9, 9.42], [-14.54, 2.71, 9.75], [-13.18, 8.71, 9.85], [-9.39, 7.62, 9.86], [-9.58, 9.22, 9.95], [-9.05, 4.28, 10.27], [-11.72, 4.37, 10.32], [-12.51, 6.43, 10.77], [-8.54, 1.83, 10.72], [-14.29, 5.29, 10.96], [-13.54, 9.25, 11.36], [-9.22, 7.04, 11.37], [-13.31, 3.3, 11.46], [-14.93, 0.2, 11.58], [-12.47, 1.27, 11.56], [-8.29, 5.18, 12.11], [-12.91, 8.06, 12.26], [-15.23, 3.14, 12.41], [-9.46, 1.33, 12.65], [-11.96, 5.74, 12.83], [-8.81, 8.57, 12.92], [-12.19, 3.17, 13.44], [-9.76, 4.28, 13.48], [-11.39, 1.12, 13.51], [-15.52, 6.77, 13.57], [-11.34, 4.53, 13.72], [-10.6, 8.49, 14.07], [-8.42, 2.66, 14.25], [-12.37, 7.34, 14.31], [-13.02, 0.09, 14.58], [-7.93, 0.18, 14.79], [-15.32, 4.58, 15.03], [-15.46, 6.19, 15.09], [-11.68, 5.03, 15.25], [-10.27, 1.78, 15.28], [-14.28, 0.62, 15.44], [-14.43, 2.23, 15.5], [-14.02, 6.63, 15.74], [-8.93, 6.72, 15.95], [-9.75, 8.78, 16.21], [-13.53, 4.15, 16.28], [-11.51, 7.63, 16.45], [-10.61, 2.28, 16.81], [-14.23, 0.04, 16.96], [-10.56, 5.69, 17.02], [-12.19, 2.53, 17.04], [-9.76, 3.64, 17.08], [-13.3, 7.55, 17.6], [-9.99, 1.07, 17.7], [-12.49, 5.48, 17.88], [-14.49, 3.69, 18.11], [-9.2, 8.1, 18.29], [-13.68, 1.62, 18.39], [-9.43, 5.54, 18.91], [-14.79, 6.64, 18.95], [-8.63, 3.49, 18.97], [-12.75, 9.14, 19.03], [-8.58, 6.89, 19.19], [-15.47, 1.54, 19.54], [-13.45, 5.02, 19.71], [-9.43, 0.39, 19.78], [-10.26, 2.46, 20.04], [-12.96, 2.54, 20.25], [-12.55, 6.94, 20.49], [-12.7, 8.56, 20.55], [-8.91, 7.4, 20.71], [-15.3, 4.14, 20.74], [-11.52, 2.98, 20.91], [-11.66, 4.6, 20.96], [-11.26, 9.0, 21.2], [-13.96, 9.08, 21.41], [-14.62, 1.83, 21.68], [-10.77, 6.52, 21.75], [-8.58, 0.68, 21.92], [-15.64, 4.64, 22.27], [-11.46, 2.4, 22.42], [-15.59, 8.05, 22.48], [-9.42, 4.9, 22.51], [-14.79, 6.0, 22.55], [-10.37, 0.6, 23.07], [-15.02, 3.44, 23.16], [-9.72, 7.84, 23.36], [-11.73, 6.01, 23.56], [-14.07, 1.12, 23.7], [-10.89, 3.99, 23.83], [-14.46, 7.89, 24.42], [-12.02, 8.99, 24.4], [-13.66, 5.81, 24.43], [-9.95, 2.16, 24.55], [-13.59, 9.25, 24.6], [-12.7, 3.83, 25.01], [-10.65, 7.44, 25.29], [-14.48, 2.71, 25.22], [-15.21, 4.79, 25.69], [-10.12, 4.82, 25.72], [-9.39, 0.01, 25.9], [-9.74, 1.59, 26.06], [-13.79, 0.53, 26.09], [-12.48, 6.35, 26.11], [-8.74, 5.24, 26.53], [-8.9, 6.86, 26.61], [-8.33, 2.22, 26.6], [-10.97, 2.04, 27.04], [-11.86, 4.15, 26.97], [-7.79, 8.69, 27.13], [-13.5, 2.94, 27.57], [-12.53, 7.06, 27.6], [-8.81, 4.58, 28.03], [-12.68, 0.8, 27.93], [-14.0, 7.57, 27.95], [-11.59, 8.37, 27.42], [-15.33, 2.76, 28.49], [-11.83, 5.81, 28.4], [-14.79, 0.77, 28.58], [-4.07, 4.74, 50.33], [-15.48, 7.26, 50.34], [-3.98, 0.46, 50.34], [-2.75, 7.28, 50.29], [-14.47, 0.54, 50.33], [-2.32, 2.63, 50.3], [-14.56, 4.68, 50.32], [-2.8, 7.29, 47.45], [-14.38, 0.32, 47.5], [-2.71, 2.63, 47.49], [-14.46, 4.95, 47.5], [-1.42, 0.33, 46.5], [-13.15, 2.65, 46.5], [-1.5, 4.98, 46.5], [-13.24, 7.31, 46.5], [-1.38, 0.31, 43.67], [-13.12, 2.64, 43.67], [-1.47, 4.96, 43.67], [-13.2, 7.29, 43.67], [-0.16, 2.65, 42.7], [-11.9, 4.98, 42.7], [-0.25, 7.31, 42.7], [-4.1, 4.98, 42.7], [-0.13, 2.64, 39.88], [-11.86, 4.96, 39.88], [-0.21, 7.29, 39.88], [-4.07, 4.96, 39.88], [-14.5, 4.98, 38.91], [-2.76, 2.65, 38.91], [-14.41, 0.33, 38.91], [-2.85, 7.31, 38.91], [-14.46, 4.96, 36.08], [-2.72, 2.64, 36.08], [-14.37, 0.31, 36.08], [-2.81, 7.29, 36.08], [-13.26, 7.32, 35.01], [-1.5, 4.99, 35.3], [-13.16, 2.65, 35.14], [-1.44, 0.32, 35.05], [-13.2, 7.26, 32.11], [-1.42, 5.15, 32.58], [-13.18, 2.47, 32.33], [-1.55, 0.35, 32.19], [-11.92, 0.33, 31.01], [-0.38, 7.37, 31.11], [-11.85, 4.87, 31.54], [-0.27, 2.79, 31.48], [-2.15, 5.83, 29.55], [-11.78, 0.08, 50.33], [-7.6, 2.6, 50.34], [-11.86, 5.12, 50.34], [-10.46, 2.62, 50.29], [-6.76, 5.2, 50.33], [-10.2, 7.29, 50.3], [-6.69, 0.03, 50.32], [-10.51, 2.63, 47.45], [-6.67, 4.98, 47.5], [-10.59, 7.29, 47.49], [-6.58, 0.29, 47.5], [-9.3, 4.98, 46.5], [-5.44, 7.31, 46.5], [-9.22, 0.33, 46.5], [-5.36, 2.65, 46.5], [-9.26, 4.96, 43.67], [-5.41, 7.29, 43.67], [-9.18, 0.31, 43.67], [-5.32, 2.64, 43.67], [-8.04, 7.31, 42.7], [-4.02, 0.33, 42.7], [-7.96, 2.65, 42.7], [-11.81, 0.33, 42.7], [-8.01, 7.29, 39.88], [-3.98, 0.31, 39.88], [-7.92, 2.64, 39.88], [-11.78, 0.31, 39.88], [-6.62, 0.33, 38.91], [-10.64, 7.31, 38.91], [-6.7, 4.98, 38.91], [-10.56, 2.65, 38.91], [-6.58, 0.31, 36.08], [-10.6, 7.29, 36.08], [-6.66, 4.96, 36.08], [-10.52, 2.64, 36.08], [-5.36, 2.65, 35.14], [-9.24, 0.32, 35.05], [-5.47, 7.32, 35.01], [-9.3, 4.99, 35.3], [-5.39, 2.47, 32.33], [-9.34, 0.35, 32.19], [-5.41, 7.26, 32.11], [-9.21, 5.16, 32.58], [-4.06, 4.87, 31.54], [-8.06, 2.79, 31.48], [-4.13, 0.33, 31.01], [-8.17, 7.37, 31.11], [-9.94, 5.82, 29.55]], "largest_force_eV_per_A": 0.028}, "notes_on_the_results": {"warnings": ["Lu₂SiO₅'s bare levels, and so the dipole, are those of its partly filled plane, and may be far from a real surface's. So may the line-up, where the crystals hardly bond.", "CdTe's bare levels, and so the dipole, are those of its partly filled plane, and may be far from a real surface's. So may the line-up, where the crystals hardly bond.", "The joined cell has rearranged, moving an atom of Cd in CdTe by 3.9 Å, and another search could end elsewhere.", "Alone, the slab of CdTe has rearranged, moving an atom of Cd by 4.6 Å, much as in the joined cell. Its bare levels are that slab's, and the work is measured against it."]}, "run_times": ["structure search with the learned potential PET-MAD and D3 (352 atoms): 1,279 s on 16 vCPUs (Intel Xeon).", "r²SCAN+rVV10 potentials and edges of a bulk crystal in our DFT code (32 atoms): 26 s on 16 vCPUs (AMD EPYC).", "HSE06 band edges of a bulk crystal in our DFT code (32 atoms): 62 s on 60 vCPUs (AMD EPYC).", "r²SCAN+rVV10 potentials and edges of a bulk crystal in our DFT code (2 atoms): 4 s on 16 vCPUs (AMD EPYC).", "HSE06 band edges of a bulk crystal in our DFT code (2 atoms): 9 s on 16 vCPUs (AMD EPYC).", "r²SCAN+rVV10 relaxation of a slab in our DFT code, 2 runs (352 atoms): 8,822 to 16,873 s each on 60 vCPUs (Intel Xeon).", "r²SCAN+rVV10 single point of a slab in our DFT code, 2 runs (352 atoms): 2,856 to 6,003 s each on 60 vCPUs (Intel Xeon).", "r²SCAN+rVV10 relaxation of a slab in our DFT code (256 atoms): 1,861 s on 16 vCPUs (AMD EPYC).", "r²SCAN+rVV10 single point of a slab in our DFT code (256 atoms): 529 s on 16 vCPUs (AMD EPYC).", "r²SCAN+rVV10 relaxation of a slab in our DFT code, 2 runs (96 atoms): 119 to 137 s each on 16 vCPUs (AMD EPYC).", "r²SCAN+rVV10 single point of a slab in our DFT code, 2 runs (96 atoms): 121 to 199 s each on 16 vCPUs (Intel Xeon)."]}